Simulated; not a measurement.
{"material": "amorphous Mg₄₀Si₃₆La₂₄ oxynitride with 26% N", "family": "silicate, aluminate and oxynitride glasses", "design": {"Al": 0, "Mg": 40, "Sr": 0, "La": 24, "Y": 0, "Sc": 0, "Ta": 0, "Ti": 0, "nitrogen": 26}, "nominal_atomic_percent": {"Mg": 17.32, "Si": 15.59, "La": 10.39, "O": 41.96, "N": 14.74}, "method": "One small cell of this glass, which a learned potential quenched from the melt. r²SCAN in the DFT code relaxed the atoms without spin, in a cell whose volume the potential had set, and HSE06 was run on the result. A gap lies between a cell's highest filled and lowest empty levels at Γ, so tail and defect states count. The formation energy is from the elements' crystals and O₂ and N₂ molecules, with no correction. The quench is many orders of magnitude faster than any real melt's, and the glass has no hydrogen or pores, so a deposited film may be denser or lighter. This composition may crystallise, unmix or lose nitrogen when it is really melted.", "check_against_measurements": "None of these values has been checked against measurements.", "atoms_in_the_cell": {"La": 9, "Mg": 14, "N": 11, "O": 33, "Si": 11}, "shows_crystalline_order": false, "formation_energy_ev_per_atom": -2.638, "r2scan_gap_ev": 3.103, "hse06_gap_ev": 3.969, "relaxation": {"converged": true, "steps": 7, "energy_change_ev": -0.145, "largest_force_left_ev_per_angstrom": 0.039}, "structure_from_the_learned_potential": {"cubic_cell_side_angstrom": 10.113, "positions_angstrom": {"La": [[9.864, 0.12, 3.766], [1.568, 2.375, 6.792], [7.827, 3.09, 1.178], [8.423, 7.8, 6.568], [2.536, 8.744, 6.348], [7.83, 3.994, 7.253], [6.434, 0.205, 8.774], [10.076, 4.03, 3.932], [0.17, 9.968, 10.099]], "Mg": [[2.389, 7.353, 9.208], [1.728, 3.409, 0.15], [4.505, 1.983, 1.132], [4.903, 0.301, 3.623], [9.054, 6.943, 2.292], [7.338, 1.638, 4.411], [4.255, 6.891, 3.395], [5.022, 4.072, 8.816], [4.013, 5.357, 5.838], [4.941, 3.256, 4.001], [4.854, 4.689, 1.382], [7.014, 6.771, 0.028], [4.51, 8.613, 0.764], [3.037, 0.596, 8.953]], "N": [[9.707, 5.998, 7.981], [1.665, 0.524, 1.994], [8.98, 8.958, 2.015], [7.706, 0.802, 0.45], [5.908, 2.453, 7.78], [9.233, 2.341, 6.738], [0.367, 7.044, 5.594], [1.652, 8.712, 3.896], [2.039, 8.073, 1.074], [5.298, 5.338, 4.038], [0.84, 6.179, 2.859]], "O": [[5.765, 3.089, 2.151], [8.851, 2.226, 3.152], [6.48, 8.472, 0.977], [1.905, 9.139, 8.556], [8.123, 0.11, 5.558], [7.547, 5.933, 5.656], [1.348, 5.696, 0.113], [4.839, 8.136, 6.658], [3.699, 0.934, 7.083], [2.276, 6.448, 7.455], [3.464, 5.997, 1.808], [8.756, 9.888, 8.037], [1.512, 1.789, 9.14], [7.169, 3.575, 4.883], [1.411, 2.025, 4.331], [3.76, 3.493, 0.095], [1.043, 4.509, 6.077], [4.004, 8.907, 2.714], [3.915, 3.337, 5.974], [6.794, 7.534, 8.318], [3.721, 1.839, 3.016], [8.893, 6.4, 0.423], [4.493, 0.351, 0.071], [5.439, 1.454, 5.127], [4.377, 7.484, 9.252], [5.088, 5.578, 7.501], [2.877, 6.586, 4.743], [8.046, 5.382, 3.117], [1.531, 3.278, 2.113], [0.532, 0.122, 6.234], [6.716, 0.201, 2.981], [9.643, 3.918, 9.803], [6.31, 4.922, 0.008]], "Si": [[4.822, 2.061, 6.545], [9.169, 0.686, 6.726], [6.936, 5.139, 4.34], [7.475, 9.676, 1.643], [1.377, 7.068, 4.224], [2.327, 9.111, 2.399], [9.86, 5.515, 9.593], [5.236, 7.163, 7.888], [1.911, 6.434, 1.554], [2.089, 1.933, 2.838], [0.854, 5.954, 6.823]]}}, "structure_relaxed_by_dft": {"cubic_cell_side_angstrom": 10.113, "positions_angstrom": {"La": [[9.891, 0.13, 3.795], [1.518, 2.373, 6.824], [7.835, 3.109, 1.228], [8.392, 7.776, 6.566], [2.549, 8.777, 6.352], [7.762, 4.005, 7.235], [6.455, 0.216, 8.783], [10.106, 4.036, 3.937], [0.133, 9.959, 10.111]], "Mg": [[2.407, 7.355, 9.176], [1.704, 3.42, 0.181], [4.479, 1.999, 1.117], [4.919, 0.317, 3.594], [9.083, 6.925, 2.281], [7.331, 1.605, 4.471], [4.253, 6.921, 3.387], [5.007, 4.082, 8.852], [4.037, 5.377, 5.818], [4.983, 3.247, 4.022], [4.865, 4.701, 1.428], [7.017, 6.76, 0.024], [4.496, 8.617, 0.744], [3.0, 0.605, 8.98]], "N": [[9.721, 6.003, 7.987], [1.691, 0.554, 1.968], [8.967, 8.935, 2.048], [7.749, 0.776, 0.459], [5.877, 2.468, 7.794], [9.159, 2.31, 6.75], [0.368, 7.063, 5.574], [1.649, 8.715, 3.866], [2.059, 8.102, 1.046], [5.314, 5.366, 3.966], [0.859, 6.186, 2.836]], "O": [[5.773, 3.073, 2.136], [8.847, 2.238, 3.203], [6.464, 8.457, 0.983], [1.909, 9.135, 8.539], [8.132, 0.036, 5.575], [7.574, 5.896, 5.596], [1.391, 5.732, 0.093], [4.825, 8.07, 6.641], [3.641, 0.97, 7.102], [2.289, 6.44, 7.427], [3.48, 6.029, 1.792], [8.777, 9.833, 8.046], [1.487, 1.81, 9.153], [7.049, 3.554, 4.852], [1.433, 2.021, 4.337], [3.732, 3.52, 0.11], [1.008, 4.513, 6.089], [4.005, 8.927, 2.705], [3.931, 3.349, 5.931], [6.789, 7.494, 8.314], [3.74, 1.864, 3.022], [8.906, 6.425, 0.411], [4.49, 0.364, 0.057], [5.423, 1.394, 5.166], [4.383, 7.471, 9.244], [5.105, 5.544, 7.497], [2.878, 6.59, 4.735], [8.056, 5.324, 3.072], [1.557, 3.29, 2.135], [0.539, 0.142, 6.262], [6.726, 0.201, 2.984], [9.706, 3.949, 9.858], [6.314, 4.923, 0.035]], "Si": [[4.788, 2.063, 6.556], [9.154, 0.65, 6.738], [6.936, 5.121, 4.287], [7.474, 9.648, 1.658], [1.381, 7.079, 4.212], [2.324, 9.138, 2.379], [9.885, 5.538, 9.6], [5.234, 7.127, 7.886], [1.932, 6.465, 1.539], [2.114, 1.942, 2.85], [0.846, 5.971, 6.81]]}}, "run_times": ["a learned potential's quench at 7 K/ps in LAMMPS, 4 melts to a run, 4 runs (399 to 402 atoms): 3,974 to 4,775 s each on 4 vCPUs (AMD EPYC).", "a learned potential's quench of 6 small cells in LAMMPS (81 atoms): 361 s on 4 vCPUs (AMD EPYC).", "r²SCAN relaxation, 6 runs (78 to 81 atoms): 42 to 61 s each on 16 vCPUs (AMD EPYC).", "r²SCAN single point, 6 runs (78 to 81 atoms): 7 to 25 s each on 16 vCPUs (AMD EPYC, Intel Xeon).", "HSE06 single point, 6 runs (78 to 81 atoms): 20 to 26 s each on 16 vCPUs (AMD EPYC)."]}